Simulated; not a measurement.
{"property": "cleavage with guests", "host": "CoSi2", "host_structure": "fluorite-type", "plane": "(1 1 1)", "guest": "O on Si sites", "coverage": "2.05 per nm², which is 1 in 4 of the plane's own cells", "series": ["The cleavage of fluorite-type CoSi2 on (1 1 1), with guests on Si sites, 1 in 4 cells", "The cleavage of fluorite-type CoSi2 on (1 1 1), with O on Si sites"], "definition": "The guests lie in an ordered sheet at the cut. The work of separation is the energy to part the crystal at a cut, per unit area, and so is the sum of the two new faces' energies. The rigid one moves the two sides apart with no atom relaxed, and the traction is its slope with the opening. The relaxed work's change for each guest is the guest's energy on the new face less that in the crystal, which is the segregation energy in Rice and Wang's theory of embrittlement. A negative one weakens the crystal. The number of guests is fixed, as in a fast fracture, and every cell is neutral. The relaxed work takes them from their lowest form in the crystal to their lowest on a face, and the rigid one parts the crystal as it has relaxed around them. The rigid values are those of one cut. The cut one layer further along, or one that leaves the guests on the other half, can be weaker. Other defects of the same atoms in the crystal, such as an interstitial guest beside a vacancy, weren't searched, and may be lower. The z axis is the plane's normal, so a slab's upper face is (1 1 1).", "method": "r²SCAN in VASP 6.6.1 (a patched build), on 48 sites that are 12.3 Å thick, in a cell of 7.51 × 7.51 Å at 60°, with about 12.5 Å of vacuum once they're apart. The learned potential PET-MAD ranked the plane's cuts, of which r²SCAN's lowest was taken, and searched the clean faces for a reconstruction in this cell. It then relaxed the guest from the faces' outermost Si sites, and from each sort of Si site in the crystal, in 22 relaxations. r²SCAN relaxed the lowest forms, and every value and structure here is DFT's. In the crystal the plane's lattice and the cell's lean were held, and its height relaxed on the coarser mesh, so the traction at no opening isn't quite zero. The guest was given no moment of its own in its relaxations. In the guest's relaxations, the host's own atoms were given moments only on a face whose clean form has some. Proposed forms in which a layer peels off were left out, since in a metastable crystal they begin another phase. So were clean faces on which the search's heat or hard shakes had put an atom on another element's site, or sunk one metal below another, which takes diffusion. The slab's middle, with 16 of its atoms, was held as in the crystal. The rest was relaxed on 12 k-points, and the energy is on 36 k-points, with Methfessel–Paxton smearing of 0.2 eV and, where its faces differ, a dipole correction. A relaxation had that only if the slab has a gap and its two vacuum levels differ by over 1 eV. The closed cell has the same points in the plane, and its cut was opened by lengthening its third vector, with fewer points along that as it opens, which can move the curve's tail by up to 3% of the work. All values are from plane waves to 600 eV and the PAW datasets Co_sv_GW, Si and O_GW_new. Stresses were corrected for the basis's Pulay stress. Moments, parallel on each face, were tried on any d elements among the atoms that lose bonds. A magnetic state is given if it's over 4 meV lower, so where moments are just setting in, a traction can be too high by a few per cent of the peak. PBEsol, RPBE and r²SCAN+rVV10 repeated the key energies, and the traction at r²SCAN's peak, as single points on its structures, strained to their own lattices, but for r²SCAN+rVV10, which is on r²SCAN's. The other functionals had the starting moments of r²SCAN's magnetic states, and tried no others. Bader's charges are from critic2. Neighbours are listed out to 2.81 Å, or to 1.22 times the nearest one's distance if that is more, and gaps are those on the k-mesh. There is no spin–orbit coupling, zero-point motion or temperature.", "known_errors": "Values of this sort haven't been checked against measurements. In a few tests, a finer k-mesh, a thicker slab or single points in a second code, our DFT code, moved a guest's change in the relaxed work by about 0.01 eV, or under 1% of its cell's work. A harder search of 9 random cases moved none by over 0.01 eV. Those forms are included, but a face, or a guest on a site, may have a lower one too. The changes in the rigid work and the traction depend far more on the guest's form, and on how it lies to the cut: with N in AlN, two equally low forms give the first as 0.0 and −1.0 eV. ", "doubts": ["Some of these results are doubtful; see the notes after them."], "change_in_the_relaxed_work_eV_per_guest": {"r2SCAN": -1.69, "PBEsol": -1.64, "RPBE": -1.51, "r2SCAN+rVV10": -1.71}, "agreement_on_that_change": "The methods agree on the sign. They span 0.2 eV, or 12% of their mean size.", "change_in_the_relaxed_work_percent": {"r2SCAN": -16.5, "PBEsol": -15.7, "RPBE": -18.3, "r2SCAN+rVV10": -14.6}, "change_in_the_rigid_work_eV_per_guest": {"r2SCAN": -1.61, "PBEsol": -1.54, "RPBE": -1.44, "r2SCAN+rVV10": -1.63}, "change_in_the_peak_traction_percent": {"r2SCAN": -17.1, "PBEsol": -13.7, "RPBE": -15.3, "r2SCAN+rVV10": -16.4}, "agreement_on_the_traction's_change": "The methods agree on the sign. They span 3.4 percentage points, or 22% of their mean size.", "relaxed_work_of_separation_J_per_m2": {"with_guests": {"r2SCAN": 2.81, "PBEsol": 2.89, "RPBE": 2.15, "r2SCAN+rVV10": 3.28}, "clean": {"r2SCAN": 3.36, "PBEsol": 3.42, "RPBE": 2.63, "r2SCAN+rVV10": 3.84}}, "peak_traction_GPa": {"with_guests": {"r2SCAN": 25.5, "PBEsol": 25.2, "RPBE": 21.3, "r2SCAN+rVV10": 26.6}, "clean": {"r2SCAN": 30.7, "PBEsol": 29.2, "RPBE": 25.2, "r2SCAN+rVV10": 31.8}}, "cut": {"bonds_broken_in_the_cell": "8 Co–Si of 2.30 Å, 12 Si–Si of 2.66 Å", "outermost_atoms": "4 Si on both faces", "gap_between_its_atomic_planes_ang": 1.53}, "perfect_crystal_r2SCAN": {"space_group": "Fm-3m (225)", "conventional_cell_to_which_the_indices_refer": {"a_ang": 5.313}, "atoms": [{"element": "Si", "neighbours_ang": "4 Co at 2.300, 6 Si at 2.656", "bader_charge_e": 0.61}, {"element": "Co", "neighbours_ang": "8 Si at 2.300", "bader_charge_e": -1.22}]}, "guest_in_the_crystal_r2SCAN": {"distance_from_the_cut's_middle_ang": 1.46, "neighbours_ang": "1 Si at 1.667, 2 Co at 1.912", "bader_charge_e": -1.39, "expansion_along_the_normal_ang": -0.02, "starts_on_the_coarser_mesh": [{"start": "one of the search's", "energy_eV": 0.76, "distance_from_the_cut's_middle_ang": 0.84, "neighbours_ang": "4 Co at 2.221, 3 Si at 2.655, 3 Si at 2.746"}, {"start": "one of the search's", "ended": "as the one given"}], "structure": {"cell_ang": [[7.513, 0.0, 0.0], [3.757, 6.507, 0.0], [-3.757, -2.169, 12.249]], "atoms_ang": ["Si -0.041 0.018 0.809", "Co 1.830 1.107 1.554", "Si -1.920 -1.063 2.299", "Si 1.836 1.072 3.859", "Co 3.715 2.156 4.595", "Si -0.041 -0.020 5.359", "Si 3.715 2.137 6.893", "Co 5.595 3.205 7.662", "Si 1.811 1.034 8.403", "Si 5.620 3.297 9.959", "Co 7.472 4.364 10.756", "Si 1.856 3.278 0.836", "Co 3.715 4.365 1.554", "Si -0.041 2.198 2.291", "Si 3.715 4.329 3.857", "Co 5.600 5.404 4.598", "Si 1.840 3.236 5.354", "Si 5.597 5.386 6.898", "Co 7.472 6.477 7.676", "Si 3.715 4.292 8.444", "Si 7.472 6.401 9.890", "Co 9.377 7.626 10.760", "Si 5.568 5.399 11.510", "Si 3.715 0.019 0.796", "Co 5.601 1.107 1.554", "Si 1.837 -1.063 2.299", "Si 5.594 1.072 3.859", "Co 7.472 2.159 4.593", "Si 3.715 -0.012 5.362", "Si 7.472 2.119 6.890", "Co 9.349 3.205 7.662", "Si 5.620 1.034 8.403", "Si 9.324 3.297 9.959", "Co 11.229 4.360 10.740", "Si 7.472 2.156 11.487", "Si 5.574 3.278 0.836", "Co 7.472 4.373 1.552", "Si 3.715 2.183 2.298", "Si 7.472 4.328 3.829", "Co 9.343 5.404 4.598", "Si 5.590 3.236 5.354", "Si 9.347 5.386 6.898", "Co 11.229 6.450 7.675", "Si 7.472 4.273 8.414", "Si 11.229 6.534 10.009", "Co 13.081 7.626 10.760", "Si 9.376 5.399 11.510", "O 3.715 1.272 10.830"]}}, "guest_on_a_face_r2SCAN": {"face": "upper", "height_over_the_host's_outermost_atom_ang": -0.28, "neighbours_ang": "1 Si at 1.716, 2 Co at 1.897", "bader_charge_e": -1.34, "work_function_eV": {"upper_face": 4.95, "lower_face": 5.23}, "starts_on_the_coarser_mesh": [{"start": "one of the search's", "ended": "as the one given"}], "structure": {"cell_ang": [[7.513, 0.0, 0.0], [3.757, 6.507, 0.0], [0.0, 0.0, 23.2]], "atoms_ang": ["Si 0.008 0.005 6.383", "Co 1.889 1.091 7.030", "Si -1.870 -1.079 7.784", "Si 1.883 1.088 9.327", "Co 3.757 2.169 10.084", "Si 0.000 0.000 10.851", "Si 3.757 2.169 12.385", "Co 5.635 3.254 13.151", "Si 1.877 1.084 13.883", "Si 5.671 3.275 15.422", "Co 7.465 4.310 16.239", "Si 1.888 3.257 6.384", "Co 3.767 4.345 7.025", "Si 0.007 2.175 7.786", "Si 3.757 4.333 9.322", "Co 5.635 5.423 10.084", "Si 1.878 3.254 10.851", "Si 5.635 5.423 12.385", "Co 7.513 6.507 13.151", "Si 3.753 4.353 13.883", "Si 7.450 6.460 15.414", "Co 9.317 7.566 16.185", "Si 5.612 5.447 16.807", "Si 3.764 0.007 6.384", "Co 5.646 1.090 7.025", "Si 1.887 -1.081 7.786", "Si 5.631 1.088 9.322", "Co 7.513 2.169 10.084", "Si 3.757 0.000 10.851", "Si 7.513 2.169 12.385", "Co 9.392 3.254 13.151", "Si 5.646 1.074 13.883", "Si 9.320 3.222 15.414", "Co 11.211 4.286 16.185", "Si 7.523 2.137 16.807", "Si 5.642 3.258 6.380", "Co 7.524 4.344 7.032", "Si 3.768 2.176 7.794", "Si 7.513 4.338 9.323", "Co 9.392 5.423 10.084", "Si 5.635 3.254 10.851", "Si 9.392 5.423 12.385", "Co 11.270 6.507 13.151", "Si 7.533 4.349 13.909", "Si 11.206 6.470 15.459", "Co 13.070 7.546 16.139", "Si 9.384 5.418 16.755", "O 4.536 2.619 16.529"]}}, "clean_slab_r2SCAN": {"work_function_eV": 5.18, "largest_move_from_the_crystal's_sites_ang": 0.13}, "rigid_opening_with_guests_r2SCAN": {"columns": ["opening_ang", "energy_J_per_m2", "traction_GPa", "largest_moment_muB"], "rows": ["0 | 0.0 | 0.25 | –", "0.25 | 0.334 | 22.2 | –", "0.45 | 0.823 | 25.5 | –", "0.65 | 1.314 | 23.0 | –", "0.9 | 1.81 | 16.9 | –", "1.4 | 2.404 | 8.04 | –", "2.2 | 2.772 | 2.57 | –", "apart | 2.954 | – | 0.33"]}, "rigid_opening_clean_r2SCAN": {"columns": ["opening_ang", "energy_J_per_m2", "traction_GPa"], "rows": ["0 | 0.0 | 0.26", "0.25 | 0.413 | 27.4", "0.45 | 1.008 | 30.7", "0.65 | 1.592 | 27.8", "0.9 | 2.206 | 21.7", "1.4 | 2.965 | 8.74", "2.2 | 3.303 | 2.13", "apart | 3.483 | –"]}, "notes_on_the_results": {"doubts": ["From either of two starts, a single point for PBEsol's value kept under half the moments of the state that it repeats, so it may be another magnetic state's.", "From either of two starts, a single point for RPBE's value kept under half the moments of the state that it repeats, so it may be another magnetic state's.", "r²SCAN gave the host's atoms at the faces moments of up to 0.33 μB, though the crystal isn't a magnet. It tends to overstate metals' magnetism."]}, "run_times": ["r²SCAN relaxation of the crystal, in VASP (3 atoms): 308 s on 16 vCPUs (AMD EPYC).", "a search of cuts and their faces on the learned potential PET-MAD (12 atoms): 137 s on 16 vCPUs (AMD EPYC).", "r²SCAN relaxation of a slab, in VASP (12 atoms): 351 s on 16 vCPUs (AMD EPYC).", "r²SCAN trial of moments, in VASP (12 atoms): 298 s on 16 vCPUs (AMD EPYC).", "r²SCAN relaxation of a slab, from a shake, in VASP (12 atoms): 1,042 s on 16 vCPUs (AMD EPYC).", "a search of faces in a wider cell on the learned potential PET-MAD (48 atoms): 254 s on 16 vCPUs (Intel Xeon).", "r²SCAN relaxation of a slab, in VASP, 2 runs (48 atoms): 538 to 2,105 s each on 32 vCPUs (AMD EPYC, Intel Xeon).", "r²SCAN trial of moments, in VASP (48 atoms): 1,519 s on 32 vCPUs (AMD EPYC).", "r²SCAN relaxation of a slab, from a shake, in VASP (48 atoms): 2,928 s on 32 vCPUs (AMD EPYC).", "a search of a guest's sites on the learned potential PET-MAD (48 atoms): 222 s on 16 vCPUs (AMD EPYC).", "r²SCAN single point of the closed cell, in VASP, 3 runs (48 atoms): 535 to 2,909 s each on 32 vCPUs (AMD EPYC, Intel Xeon).", "r²SCAN single point of a slab, in VASP, 4 runs (48 atoms): 1,134 to 5,822 s each on 32 vCPUs (AMD EPYC, Intel Xeon).", "r²SCAN single point of a partly opened cut, in VASP, 12 runs (48 atoms): 600 to 9,154 s each on 32 vCPUs (AMD EPYC, Intel Xeon).", "PBEsol relaxation of the crystal, in VASP (3 atoms): 21 s on 16 vCPUs (AMD EPYC).", "PBEsol single point of the closed cell, in VASP, 2 runs (48 atoms): 426 to 1,420 s each on 32 vCPUs (AMD EPYC).", "PBEsol single point of a slab, in VASP, 5 runs (48 atoms): 687 to 4,372 s each on 32 vCPUs (AMD EPYC, Intel Xeon).", "PBEsol single point of a partly opened cut, in VASP, 2 runs (48 atoms): 433 to 1,752 s each on 32 vCPUs (AMD EPYC).", "RPBE relaxation of the crystal, in VASP (3 atoms): 29 s on 16 vCPUs (AMD EPYC).", "RPBE single point of the closed cell, in VASP, 2 runs (48 atoms): 679 to 1,284 s each on 32 vCPUs (AMD EPYC, Intel Xeon).", "RPBE single point of a slab, in VASP, 5 runs (48 atoms): 578 to 5,247 s each on 32 vCPUs (AMD EPYC).", "RPBE single point of a partly opened cut, in VASP, 2 runs (48 atoms): 501 to 1,855 s each on 32 vCPUs (AMD EPYC).", "r²SCAN+rVV10 single point of the closed cell, in VASP, 2 runs (48 atoms): 1,139 to 1,234 s each on 32 vCPUs (AMD EPYC).", "r²SCAN+rVV10 single point of a slab, in VASP, 4 runs (48 atoms): 1,374 to 4,176 s each on 32 vCPUs (AMD EPYC, Intel Xeon).", "r²SCAN+rVV10 single point of a partly opened cut, in VASP, 2 runs (48 atoms): 1,111 to 2,415 s each on 32 vCPUs (AMD EPYC).", "r²SCAN relaxation of the crystal with its guest, in VASP, 2 runs (48 atoms): 1,815 to 4,099 s each on 32 vCPUs (AMD EPYC)."]}